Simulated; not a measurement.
{"formula": "Li4PaS5", "space_group": "I4/m", "property": "band gap", "method": {"name": "HSE06, without phonons or spin–orbit coupling", "program": "dft", "known_error": "In our tests HSE06 and r²SCAN disagreed on which magnets are half-metals, as on Co₂MnSi and Co₂FeSi, and we have no test of one spin's gap against measurement."}, "notes": ["HSE06 exaggerates a metal's splitting of the spins, and can make a half-metal of one that really has no such gap, or no moments.", "The calculation keeps the crystal's symmetry, so it could miss a gap that needs orbitals or charges to order, or atoms to pair.", "The remaining notes are on the crystal's structure and ground state.", "Few compounds of Pa have been made, so a missing competing phase is likelier than usual."], "caution": "The crystal's structure or ground state is in some doubt; see the notes after the results.", "values": {"band_gap_eV": 0.0, "gap_of_one_spin_eV": 3.32, "sizes_of_the_largest_moments_within_atomic_spheres_μB": {"S": 0.19}}, "structure": {"cell": {"a": 8.323, "c": 5.39}, "sites": [["Li", "8h", 0.1952, 0.405, 0], ["Pa", "2a", 0, 0, 0], ["S", "2b", 0, 0, 0.5], ["S", "8h", 0.0954, 0.7038, 0]], "relaxed_in": "r²SCAN", "starting_structure": "a guess, made by putting other elements into a known structure and scaling its cell"}, "ground_state": {"method": "r²SCAN", "program": "dft", "energy_above_hull_meV_per_atom": 102, "band_gap_eV": 0.0, "band_gap_with_spin_orbit_eV": 0.0, "magnetic_order": "ferromagnetic"}, "notes_on_the_results": {"notes": ["It is a half-metal in HSE06: the majority spin has a gap of 3.32 eV, with the Fermi level about 0.3 eV above the gap's lower edge.", "In r²SCAN it is a half-metal too.", "The remaining notes are on the crystal's structure and ground state.", "DFT often gives a metal weak moments that the real one lacks, so this one's may not be real."]}, "run_times": {"this_property": ["HSE06 single point with band energies (10 atoms, 5×5×5 k-mesh, bands at 12 k-points, spin-polarised): 11 min on 16 vCPUs (AMD EPYC).", "PBEsol+U single point, 2 runs (10 atoms, 3×3×3 k-mesh, spin-polarised): 8 to 9 s each on 4 vCPUs (Intel Xeon).", "HSE06 single point (10 atoms, 5×5×5 k-mesh, spin-polarised): 70 s on 16 vCPUs (Intel Xeon).", "Together these used 3.3 vCPU-hours."]}}